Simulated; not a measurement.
{"reaction": "MoCl5 + SiH4 → Mo(SiH3)Cl4 + HCl", "what": "Silylation in the gas: the SiH3 of SiH4 takes the place of Cl on Mo, and that leaves with its H.", "about": "One reaction of two uncharged molecules in the gas. The first is a precursor for atomic layer or chemical vapour deposition, a fragment of one or the product of its earlier exchanges, and the other a co-reactant, etchant, by-product or radical that it may meet. Such reactions run where doses overlap, and are only analogues of those on a surface. The reaction was listed by rule, so the same pair may react faster in another way, and its molecules may never have been made. Each is taken as a monomer, though some, such as BH3 and many of Al's, dimerise. Formulas show which atoms are joined, and no multiple bonds.", "method": {"program": "PySCF 2.15.1, in Gaussian basis sets with density fitting. Elements beyond Kr have scalar-relativistic core potentials, and lighter ones no relativity.", "search": "The learned potential OrbMol-v2 searched each molecule's shapes, conformers and spins. It sought the path from random guesses with the bonds half made, and by drawing the free molecules together, and followed each saddle down on both sides. Isomers of one complex are taken to interconvert freely.", "structures": "The lowest few forms of each molecule and the lowest path's saddles were relaxed in ωB97X-D3(BJ), in def2-TZVP with def2-SVP on C and H. So were that path's intermediates, and the reactants' complex and the deepest one where the potential binds them by over 34 kJ/mol, in one whole spin. That functional also gave the harmonic vibrations (by finite differences), the dipoles, the Mayer bond orders and the Hirshfeld charges, whose free atoms are spherical, spin-restricted Hartree–Fock ones. A structure that is marked as repeated is ωB97X-V's instead, as are its vibrations.", "energies": "Single points on those structures in def2-TZVPD, with no counterpoise correction. ωB97M-V is the main method, and each molecule has the spin that is lowest in it. Open shells are unrestricted, and so is a singlet saddle, pair's complex or molecule with a partly filled d shell, where ωB97X-D3(BJ) finds that lower. Those states were tested for stability only in that functional, from which the others start. The d⁰ molecules of Cr, Ru and Os were tested too, unless a doubt says otherwise, but are taken as open shells only where all four functionals prefer that by 8 kJ/mol or more, since exact exchange favours it. Other singlet molecules are restricted and untested. r²SCAN has no exact exchange, and usually puts barriers too low. Spin–orbit coupling is left out, but for the levels of free O, OH and halogen atoms, which are from separate first-order PBE0 runs in our DFT code.", "CCSD(T)": "On restricted Hartree–Fock orbitals with a frozen core, in def2-TZVPP, plus MP2's change on going to def2-QZVPP. It isn't extrapolated to a complete basis. Transition metals' outer s and p shells, and the d shells of Ga to Br and In to I, are correlated in these valence bases with no counterpoise correction, which overbinds their saddles and complexes (by up to 26 kJ/mol, or 39%, in a few tests in MP2).", "thermal_terms": "Ideal gases at 1 bar, of rigid rotors with unscaled harmonic vibrations, each in one conformer. The entropy of modes under about 100 cm⁻¹ is damped by Grimme's formula. All the methods share these terms.", "rates": "Transition-state theory from the free reactants over each saddle, with Eckart's tunnelling. That is in series with their meeting, as hard spheres 5 Å across, and with the products' parting, by detailed balance with such a meeting (or for a single product, with its falling apart at kT/h). They're forward rates, in the limit of high pressure, with any complex in a steady state. An error of 10 kJ/mol changes one eightfold at 300 °C. The shared entropies' error can be tenfold too, and isn't in the spread."}, "known_errors": ["Against measurements on small molecules, ωB97M-V missed three of our five marks. Its reaction enthalpies are off by 7 kJ/mol on average (8%) in 27 cases with no transition metal, which passed, and by 20 (24%) in 14 with one, which missed. Its 16 rates of abstraction are off threefold on average, which passed. Its 12 other rates are off twentyfold, and their changes between like cases by 106%, which missed. The worst are its only two of transition metals: Ti(NMe2)4 with NH3 is ten million times too slow, for no known reason, and Fe(CO)4 with H2, which changes spin, 20,000 times too fast. Its 20 activation energies are off by 7 kJ/mol (42%), which missed. In that order CCSD(T), which lacks that Ti case, is off by 6%, 16%, elevenfold, eightfold and 21%. Four more cases have no calculated rate. Nearly all the rates are of silanes and germanes, and none is of Mo, W, Ru, Rh or Ir, nor of an exchange between centres, a silylation, an addition to an oxo or a transfer of O.", "In 47 random cases with a rate, most of them small, a separate search from other random starts gave one over ten times higher in 1 (2%), by 300,000 times, and over ten times lower in 2.", "DFT refines only the potential's lowest saddle for a stage, unless that fails. "], "molecules": {"MoCl5": {"spin": "doublet", "reacting_bonds": ["Mo–Cl 2.28 Å, order 1.13"], "charges_e": ["Mo +0.65"], "dipole_D": 1.23, "symmetry_number": 2}, "SiH4": {"spin": "singlet", "reacting_bonds": ["H–Si 1.48 Å, order 0.96"], "dipole_D": 0.0, "symmetry_number": 12}, "Mo(SiH3)Cl4": {"spin": "doublet", "reacting_bonds": ["Mo–Si 2.55 Å, order 0.88"], "charges_e": ["Mo +0.54"], "dipole_D": 1.53, "symmetry_number": 1}, "HCl": {"spin": "singlet", "reacting_bonds": ["H–Cl 1.28 Å, order 0.99"], "dipole_D": 1.26, "symmetry_number": 1}}, "reaction_enthalpy_at_298_K_kJ_mol": {"ωB97M-V": 19.3, "PW6B95-D3(BJ)": 31.4, "PBE0-D3(BJ)": 27.7, "r²SCAN-D4": 52.4, "CCSD(T)": 29.6, "range": "33.1 kJ/mol, 103% of their mean size", "signs": "agree"}, "of_which_zero_point_kJ_mol": -1.3, "reaction_entropy_at_298_K_J_mol_K": 14.4, "ωB97M-V_reaction_free_energy_at_1_bar_kJ_mol": {"100 °C": 14.2, "200 °C": 13.0, "300 °C": 11.7, "400 °C": 10.3}, "paths": [{"whole_spin": "doublet", "tries": 192, "path": "The lowest found. A lower one may exist.", "stages": [{"repeated": "So it was repeated in ωB97X-V, which gave any structure and vibrations here. ", "saddle_between": "the reactants' complex and the products' complex, by descents in DFT", "imaginary_mode_cm-1": "638i", "enthalpy_over_the_free_reactants_at_298_K_kJ_mol": {"ωB97M-V": 79.8, "PW6B95-D3(BJ)": 74.7, "PBE0-D3(BJ)": 65.0, "r²SCAN-D4": 74.5, "CCSD(T)": 76.9, "range": "14.8 kJ/mol, 20% of their mean size", "signs": "agree"}, "of_which_zero_point_kJ_mol": -0.9, "entropy_at_298_K_J_mol_K": -148.6, "parting": ["Mo–Cl 2.63 Å, order 0.62", "H–Si 1.77 Å, order 0.27"], "forming": ["Mo–Si 2.78 Å, order 0.63", "H–Cl 1.58 Å, order 0.39"], "other_bonds_between_the_two": ["Mo–H 1.91 Å, order 0.23"], "charge_on_the_first_reactants_atoms_e": -0.12, "spin_on_them": 1.05, "structure_Å": "Mo 0.00 0.00 0.00; Cl -1.57 1.38 -0.85; Cl 0.81 -0.36 -2.10; Cl 1.31 1.51 0.94; Cl -1.49 -0.69 1.59; Cl 1.89 -1.50 1.05; Si -0.72 -2.60 -0.68; H 0.15 -3.27 -1.66; H -1.12 -3.47 0.44; H -1.87 -1.91 -1.31; H 0.59 -1.81 0.21"}]}], "rates": {"°C": [100, 200, 300, 400], "log10_rate_constant_cm3_per_molecule_and_s": {"ωB97M-V": [-25.2, -22.7, -21.0, -19.7], "PW6B95-D3(BJ)": [-24.5, -22.1, -20.5, -19.3], "PBE0-D3(BJ)": [-23.2, -21.1, -19.6, -18.6], "r²SCAN-D4": [-24.5, -22.1, -20.5, -19.3], "CCSD(T)": [-24.8, -22.4, -20.7, -19.5], "range": [2.0, 1.6, 1.4, 1.1]}, "ωB97M-V_log10_chance_per_collision": [-15.8, -13.4, -11.7, -10.5], "ωB97M-V_limited_at_300_°C_by": "a saddle", "ωB97M-V_tunnelling_factor_at_the_highest_saddle": [1.3, 1.2, 1.1, 1.1]}, "run_times": ["search over shapes, conformers and spins, with the learned potential OrbMol-v2, 4 runs (2 to 9 atoms): 10 to 27 s each on 4 vCPUs (AMD EPYC, Intel Xeon).", "ωB97X-D3(BJ) relaxations and vibrations, and single points in four functionals, in PySCF (6 atoms): 1,621 s on 16 vCPUs (AMD EPYC).", "ωB97X-D3(BJ) relaxations and vibrations, and single points in four functionals, in PySCF, 2 runs (2 to 5 atoms): 8 to 24 s each on 4 vCPUs (AMD EPYC).", "ωB97X-D3(BJ) relaxations and vibrations, and single points in four functionals, in PySCF (9 atoms): 1,080 s on 8 vCPUs (AMD EPYC).", "search for a reaction's path, with the learned potential OrbMol-v2, 2 runs (11 atoms): 225 to 317 s each on 16 vCPUs (AMD EPYC, Intel Xeon).", "ωB97X-D3(BJ) saddle search and vibrations, and single points in four functionals, in PySCF (11 atoms): 9,063 s on 8 vCPUs (AMD EPYC).", "ωB97X-V saddle search and vibrations, and single points in four functionals, in PySCF (11 atoms): 3,465 s on 32 vCPUs (Intel Xeon).", "CCSD(T) in a triple-zeta basis, and MP2 in that and a quadruple-zeta one, in PySCF (11 atoms): 19,028 s on 32 vCPUs (AMD EPYC).", "CCSD(T) in a triple-zeta basis, and MP2 in that and a quadruple-zeta one, in PySCF, 2 runs (6 to 9 atoms): 2,445 to 7,003 s each on 16 vCPUs (AMD EPYC, Intel Xeon).", "CCSD(T) in a triple-zeta basis, and MP2 in that and a quadruple-zeta one, in PySCF, 2 runs (2 to 5 atoms): 4 to 38 s each on 4 vCPUs (AMD EPYC)."]}